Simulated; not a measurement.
{"series": "Pairs of N on a site of O with a defect on a site of O in monoclinic ZrO2, at the charge 0", "what_changes": "the partner", "about": "These values are gathered from the members' own records, and the series may have further members that aren't given here. A pair of members is compared in the methods that have both. The methods disagree on it if two put it in opposite orders, each by more than any stated margin, and it's otherwise too close to tell if one is within that margin. Signs are counted likewise. A percentage is null where the mean size is within the margin. Agreement between methods doesn't show that they're right.", "quantities": [{"quantity": "the relaxation volume, in Å³", "methods_and_checks": ["Plane-wave PAW DFT, from supercells' stresses, with each method on its own lattice. Against measurements, and as a share of their mean size, HSE06 missed the volumes of 12 dopants in Si, Ge, GaAs and diamond by 20% on average, the pressure shifts of 16 levels in Si, Ge, GaAs and InP by 19%, and the traceless dipoles of 6 defects in Si and diamond by 26%, with every clear sign right. Most of those levels' shifts are largely the band's own. No other host was checked, and so no oxide or nitride."], "members": [{"member": "Cl on a site of O", "HSE06": 6.1, "DD-r²SCAN": 4.3, "r²SCAN": 4.6}, {"member": "F on a site of O", "HSE06": 1.8, "DD-r²SCAN": 2.4, "r²SCAN": 2.4, "HSEsol": 2.6}, {"member": "a vacancy of O", "HSE06": -0.1, "DD-r²SCAN": 1.0, "r²SCAN": 1.0}], "agreement": {"margin": 0.7, "all methods": {"on_each_member's_sign": {"agree": 2, "disagree": 0, "too_close_to_tell": 1}, "on_each_pair's_order": {"agree": 3, "disagree": 0}}, "DD-r²SCAN against HSE06": {"on_each_member's_sign": {"agree": 2, "disagree": 0, "too_close_to_tell": 1}, "on_each_pair's_order": {"agree": 3, "disagree": 0}, "mean_difference": -0.0333, "mean_absolute_difference_as_percent_of_the_mean_size": 43.8, "mean_absolute_difference_in_changes_between_members_as_percent_of_their_mean_size": 46.8}, "r²SCAN against HSE06": {"on_each_member's_sign": {"agree": 2, "disagree": 0, "too_close_to_tell": 1}, "on_each_pair's_order": {"agree": 3, "disagree": 0}, "mean_difference": 0.0667, "mean_absolute_difference_as_percent_of_the_mean_size": 40.0, "mean_absolute_difference_in_changes_between_members_as_percent_of_their_mean_size": 41.9}}}]}